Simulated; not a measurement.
{"step": "Al(C2H5)2* + CuCl* → Al(C2H5)2Cl* + Cu*", "face": "θ-CuAl₂(001)", "method": "r²SCAN+rVV10 single points in two plane-wave PAW programs, our DFT code and VASP 6.6.1 (at 600 eV, mostly on its GW or hard potentials, with real-space projectors and from a rough start in RPBE), on a saddle and the minima on its two sides, as rev-vdW-DF2 made them from a learned potential's path. They share the slab of 88 atoms, the k-mesh and the smearing. Both values are without spin, so that they can be compared. rev-vdW-DF2 found no moment at the saddle, though r²SCAN may have a lower, magnetic state. The minima needn't be the lowest states of the reactants and products, and a star marks what is adsorbed. This tests the programs, and says nothing of the functional's own error.", "bonded": {"before": "Al to 4 Al and 1 Cu; C to 1 Al; Cu to 4 Al and 1 Cu; Cl to 1 Al", "top": "Al to 4 Al and 1 Cu; C to 1 Al; Cu to 4 Al and 1 Cu; Cl to 2 Al", "after": "Al to 3 Al and 1 Cu; C to 1 Al; Cu to 4 Al and 1 Cu; Cl to 1 Al"}, "top_above_the_minimum_before_it_eV": {"our DFT code": 0.655, "VASP": 0.659, "difference": "0.004 eV, 0.6% of their mean size"}, "top_above_the_minimum_after_it_eV": {"our DFT code": 0.534, "VASP": 0.537, "difference": "0.003 eV, 0.6% of their mean size"}, "run_times": ["r²SCAN+rVV10 single point on a slab in our DFT code, with a search for lower electronic states, 3 runs (105 atoms): 213 to 340 s each on 16 vCPUs (AMD EPYC)."]}